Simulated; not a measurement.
{"property": "segregation of a dopant, solute or vacancy to a planar fault", "host": "AlSb", "host_structure": "zinc-blende", "fault": "intrinsic stacking fault on (1 1 1)", "guest": "interstitial Cu, at a charge of +1", "series": ["Interstitials at the intrinsic stacking fault on (1 1 1) in zinc-blende AlSb"], "definition": "A segregation energy is that of the cell with the guest at a site, less that with it at the reference, 12.5 Å from the fault's middle. A negative one means that the fault binds the guest. The cell has a uniform background of opposite charge, and no free carriers. The record is for this charge alone, which needn't be the stable one. The fault is polar: in r²SCAN an electron's potential energy steps by +0.005 eV across it, as the height rises towards the cation face. So a positive guest lies 0.005 eV higher anywhere below the fault, until free carriers screen the step. Its energies are shifted to count from the crystal on the other side, with the repeated cell's own field taken out. Every method takes r²SCAN's step, so they agree more than they otherwise would. ", "method": "r²SCAN in VASP 6.6.1, with plane waves and PAW, in a fixed periodic cell of 192 sites, in which the faults lie 29 Å apart and the guest 15.1 Å from its images. The learned potential PET-MAD, which knows no charge, relaxed 24 starts, in the empty spheres and bonds near the fault and far from it. r²SCAN relaxed every atom from 20 starts, among them the potential's lowest forms, shaken and without symmetry. It took the PAW files Sb_GW, Al and Cu, and our own optimiser moved the atoms. Any Bader charges are critic2's, on VASP's grid, and any moments are within the PAW spheres. The plane waves had a cutoff of 370 eV, with Gaussian smearing of 0.01 eV, and energies are taken to zero width. The k-mesh was 2×2×1, shifted off Γ. Each final structure was run with and without spin, unless it had closed shells and a gap of over 0.4 eV, and the lower state kept. HSE06 and PBEsol repeated the main sites as single points on r²SCAN's structures, at 370 and 370 eV. The structures were scaled by 0.998 for PBEsol, which brings the pure host to that functional's own volume. HSE06 began from r²SCAN's spin, at the one k-point (¼, ¼, ¼) and with a coarser grid for the orbitals, and its energies add r²SCAN's change from those to its own mesh and grid. There is no spin–orbit coupling, and no vibration or temperature. Neighbours are listed out to 3.26 Å, or to 1.22 times the nearest one's distance if that is more. The clean fault's and the perfect crystal's values are from smaller cells, with their own meshes and cutoffs. VASP's warning BRMIX is harmless where it comes from starting a charged cell with neutral atoms' densities.", "known_errors": "No segregation energy has been checked against a measurement. Wider or longer cells moved ten guests' energies by 0.003 eV (3%) on average, and at most by 0.019. A search with about three times the starts, and harder shakes, changed one of 32 cases drawn at random by over 0.01 eV: an interstitial H, by 0.08. None of those guests had a lone pair. Any checks and tests that are quoted were made in another program, our DFT code, on like cells. On 33 cases in semiconductors, the two programs' segregation energies differed on average by 0.005 eV (2%) in r²SCAN and 0.004 (2%) in HSE06, and at most by 0.04 of 1.5 eV.", "segregation_energy_on_the_lowest_site_found_in_the_fault's_own_layers_eV": {"r2SCAN": -0.074, "HSE06": -0.053, "PBEsol": -0.066}, "agreement": "The methods agree on the sign. They span 0.021, or 33% of their mean size.", "sites": [{"height_ang": -0.02, "segregation_energy_eV": {"r2SCAN": -0.074, "HSE06": -0.053, "PBEsol": -0.066}, "r2SCAN": {"neighbours_ang": "1 Al at 2.616, 3 Sb at 2.623, 2 Al at 2.623", "bader_charge_e": -0.1, "gap_on_a_mesh_that_misses_the_band_edges_eV": 1.31}}, {"height_ang": -1.76, "segregation_energy_eV": {"r2SCAN": -0.056}, "r2SCAN": {"neighbours_ang": "1 Al at 2.504, 1 Sb at 2.559, 2 Sb at 2.633, 2 Al at 2.649", "bader_charge_e": -0.2, "gap_on_a_mesh_that_misses_the_band_edges_eV": 1.43}}, {"height_ang": 1.83, "segregation_energy_eV": {"r2SCAN": -0.061}, "r2SCAN": {"neighbours_ang": "1 Al at 2.504, 1 Sb at 2.563, 1 Sb at 2.628, 1 Sb at 2.636, 1 Al at 2.639, 1 Al at 2.649", "bader_charge_e": -0.2, "gap_on_a_mesh_that_misses_the_band_edges_eV": 1.45}}, {"height_ang": 3.56, "segregation_energy_eV": {"r2SCAN": -0.042}, "r2SCAN": {"neighbours_ang": "1 Sb at 2.618, 2 Al at 2.623, 2 Sb at 2.623, 1 Al at 2.629", "bader_charge_e": -0.1, "gap_on_a_mesh_that_misses_the_band_edges_eV": 1.36}}, {"height_ang": -3.6, "segregation_energy_eV": {"r2SCAN": -0.014}, "r2SCAN": {"neighbours_ang": "2 Al at 2.620, 2 Sb at 2.623, 1 Sb at 2.626, 1 Al at 2.627", "bader_charge_e": -0.1, "gap_on_a_mesh_that_misses_the_band_edges_eV": 1.27}}, {"height_ang": 5.36, "segregation_energy_eV": {"r2SCAN": -0.015}, "r2SCAN": {"neighbours_ang": "2 Al at 2.618, 1 Al at 2.624, 3 Sb at 2.628", "bader_charge_e": -0.1, "gap_on_a_mesh_that_misses_the_band_edges_eV": 1.38}}, {"height_ang": -5.36, "segregation_energy_eV": {"r2SCAN": -0.007}, "r2SCAN": {"neighbours_ang": "3 Sb at 2.620, 2 Al at 2.626, 1 Al at 2.634", "bader_charge_e": -0.1, "gap_on_a_mesh_that_misses_the_band_edges_eV": 1.36}}, {"height_ang": -12.11, "segregation_energy_eV": {"r2SCAN": 0.18}, "r2SCAN": {"neighbours_ang": "1 Sb at 2.681, 1 Sb at 2.704, 1 Sb at 2.710, 1 Sb at 2.761, 1 Al at 3.050, 1 Al at 3.060, 1 Al at 3.097, 1 Al at 3.127, 1 Al at 3.165, 1 Al at 3.176", "bader_charge_e": 0.2, "gap_on_a_mesh_that_misses_the_band_edges_eV": 1.24}}, {"height_ang": -12.51, "role": "the reference", "stands_at_eV": 0.005, "r2SCAN": {"neighbours_ang": "2 Al at 2.623, 3 Sb at 2.624, 1 Al at 2.627", "bader_charge_e": -0.1, "gap_on_a_mesh_that_misses_the_band_edges_eV": 1.31}}], "clean_fault_r2SCAN": {"energy_mJ_per_m2": 29.4, "expansion_along_the_normal_ang": 0.032, "volume_for_each_site_ang3": 29.55}, "perfect_crystal_r2SCAN": {"space_group": "F-43m (216)", "unstrained_cell_to_which_the_indices_refer": {"a_ang": 6.181, "b_ang": 6.181, "c_ang": 6.181, "alpha": 90.0, "beta": 90.0, "gamma": 90.0}, "bulk_modulus_at_fixed_shape_and_sites_GPa": 56, "unstrained_gap_on_its_own_denser_mesh_eV": 1.49}, "structures_r2SCAN": {"about": "The atoms are those nearest the guest, in Å from it, with z along the fault's normal.", "cell_ang": [[13.112, -7.57, 0.0], [0.0, 15.14, 0.0], [0.0, 0.0, 28.58]], "at_a_height_of_-0.02_ang": ["Cu 0.000 0.000 0.000", "Al 2.225 -1.284 0.496", "Sb -0.004 -2.580 -0.465", "Al -2.233 -1.285 0.494", "Sb 2.233 1.295 -0.464", "Al -0.003 2.577 0.494", "Sb -2.237 1.293 -0.464", "Al -0.004 -2.521 -3.167", "Al 2.182 1.265 -3.167", "Al -2.189 1.265 -3.167", "Sb 2.187 -1.261 3.173", "Sb -2.194 -1.261 3.172", "Sb -0.003 2.534 3.172", "Sb 2.188 -1.262 -4.029", "Sb -2.195 -1.262 -4.029", "Sb -0.004 2.533 -4.029", "Al -0.004 -2.514 4.073", "Al 2.177 1.264 4.072", "Al -2.184 1.263 4.072"], "at_the_reference": ["Cu 0.000 0.000 0.000", "Sb -1.117 -0.646 -2.283", "Al -1.094 1.946 -1.375", "Al 1.140 -1.922 -1.375", "Sb -1.117 1.939 1.372", "Sb 1.121 -1.938 1.372", "Al 1.137 0.656 2.275", "Sb -3.262 -1.883 1.340", "Al 3.293 1.900 -1.340", "Al -3.300 -1.906 -1.331", "Sb 1.115 3.172 -2.241", "Sb 3.305 -0.621 -2.241", "Sb 3.303 1.907 1.338", "Al -1.107 -3.170 2.254", "Al -3.299 0.627 2.254"]}, "run_times": ["r²SCAN relaxation of the perfect crystal, in VASP (2 atoms): 139 s on 16 vCPUs (AMD EPYC).", "r²SCAN relaxation of a fault, with single points of it and of the perfect crystal, in VASP, 2 runs (16 to 28 atoms): 606 to 911 s each on 32 vCPUs (AMD EPYC, Intel Xeon).", "a search of a guest's sites and forms on the learned potential PET-MAD (192 atoms): 171 s on 16 vCPUs (AMD EPYC).", "r²SCAN runs of the wide cell without a guest, in VASP, 2 runs (192 atoms): 1,364 to 4,555 s each on 32 vCPUs (AMD EPYC).", "r²SCAN relaxation and single point of a guest at one site, in VASP, 20 runs (193 atoms): 3,752 to 22,202 s each on 32 vCPUs (AMD EPYC, Intel Xeon).", "HSE06 single points on r²SCAN's structures, in VASP, 2 runs (193 atoms): 2,665 to 3,254 s each on 32 vCPUs (AMD EPYC).", "PBEsol search for the perfect crystal's volume, in VASP (2 atoms): 26 s on 16 vCPUs (AMD EPYC).", "PBEsol single points on r²SCAN's structures, in VASP, 2 runs (193 atoms): 449 to 476 s each on 32 vCPUs (AMD EPYC)."]}